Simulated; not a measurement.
{"series": "The size of Se on a site of O in crystals with a gap, at the charge +1", "what_changes": "the host", "about": "These values are gathered from the members' own records, and the series may have further members that aren't given here. A pair of members is compared in the methods that have both. The methods disagree on it if two put it in opposite orders, each by more than any stated margin, and it's otherwise too close to tell if one is within that margin. Signs are counted likewise. A percentage is null where the mean size is within the margin. Agreement between methods doesn't show that they're right.", "quantities": [{"quantity": "the relaxation volume with the Fermi level tied to the conduction band's edge, in Å³", "methods_and_checks": ["Plane-wave PAW DFT, from supercells' stresses, with each method on its own lattice. Against measurements, and as a share of their mean size, HSE06 missed the volumes of 12 dopants in Si, Ge, GaAs and diamond by 20% on average, the pressure shifts of 16 levels in Si, Ge, GaAs and InP by 19%, and the traceless dipoles of 6 defects in Si and diamond by 26%, with every clear sign right. Most of those levels' shifts are largely the band's own. No other host was checked, and so no oxide or nitride."], "members": [{"member": "wurtzite ZnO", "HSE06": 20.0, "DD-r²SCAN": 19.5, "HSEsol": 18.9}, {"member": "α-quartz", "note": "This volume may depend on the supercell."}]}]}